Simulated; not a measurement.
{"material": "Fm-3m MnO(100) on I-4 ZnGa₂Te₄(100)", "family": "junctions of semiconductors and insulators", "design": {"substrate": "ZnGa2Te4", "film": "MnO", "fit": 1}, "method": "One abrupt interface between two stoichiometric slabs in vacuum, at 0 K, with the film strained to the substrate. Indices are on the axes of each space group's standard setting. Each crystal was relaxed beforehand in r²SCAN+rVV10 in VASP. The learned potential PET-MAD ranked its faces and endings, and with D3 chose the arrangement, and but for magnetic metals and some other magnets set the film's thinning and inner displacements and each slab's far face, which DFT holds as they are. r²SCAN+rVV10 in our DFT code (PAW, 480 eV, dipole correction) relaxed up to 6 Å on each side of the interface, and the same atoms of each slab alone, for up to three pairs of endings. The values are those of the pair with the highest work of separation less the cost of its two cuts, which is the potential's less what the bare slabs gain in DFT. Band edges are those of the unstrained bulk crystals in HSE06, plus any spin–orbit shift from r²SCAN in VASP, lined up by the atoms' potentials in each slab's middle, and followed to the interface along any field there.", "check_against_measurements": {"summary": "The valence offsets were compared with published measurements on 103 pairs, whatever face was measured, and the conduction offsets on 40, many of them derived from measured gaps. They were 0.91 and 0.93 eV off (root mean square). Half of the valence offsets were within 0.38 eV, but 19 missed by over 1 eV, and the worst by 3.9 eV. Sorted afterwards, those with a face that is said to be made neutral by a partly filled plane, or with a warning of a field, did no better than predicting no change, and those with a gap of over 6 eV were about 1.2 eV off. The work and the dipole are unchecked. About a fifth of the library was added after this comparison: most of its magnets, ordered alloys and semimetals, every crystal of over 24 atoms, and those with Pr, Nd or a noble gas.", "properties": {"valence offset": {"bar": "missed, with a mean error in a change of 0.92 eV, against a bar of 0.35 and 1.76 for predicting no change", "least_change_taken_as_resolved": "0.95 eV"}, "conduction offset": {"bar": "missed, with a mean error in a change of 0.70 eV, against a bar of 0.35 and 1.42 for predicting no change", "least_change_taken_as_resolved": "0.95 eV"}}}, "known_limit": "Our DFT code often warns that a k-mesh, which is shifted off Γ, lacks the crystal's symmetry. For 107 bulk crystals with that warning, the HSE06 gaps were within 0.1 eV of VASP's. Its effect on the slabs is untested.", "warnings": ["HSE06 can miss a magnet's gap by over 1 eV. It makes those of iron(III)'s and chromium(III)'s oxides too wide, and those of manganese(II)'s compounds too narrow.", "Nothing tests how far the two crystals would react in time, or whether this interface could be grown. Other faces, endings or oxygen contents can give very different values."], "caution": "Some of these results are doubtful; see the notes after them.", "substrate": {"formula": "ZnGa2Te4", "space_group": "I-4", "lattice_lengths_A": [5.977, 5.977, 11.822], "face": "(100)", "cells_in_the_ending": 1, "outer_planes_before_relaxing": "Te₂, ZnGa₂ at 1.6 Å, Te₄ at 3.1 Å (the cut goes through a plane of Te₄, and leaves it partly filled, with Te₂)", "on_the_relaxed_bare_face": "each element's outermost atom lies at a depth of 0.0 Å for Te, 1.5 Å for Ga and 2.0 Å for Zn", "hse06_gap_eV": 1.54, "r2scan_rvv10_gap_without_spin_orbit_coupling_eV": 1.39, "spin_orbit_coupling_included": true, "bare_ionisation_energy_eV": 5.7, "bare_electron_affinity_eV": 4.16}, "film": {"formula": "MnO", "space_group": "Fm-3m", "lattice_lengths_A": [4.399, 4.399, 4.399], "face": "(100)", "cells_in_the_ending": 1, "outer_planes_before_relaxing": "Mn₂O₂, Mn₂O₂ at 2.2 Å", "on_the_relaxed_bare_face": "each element's outermost atom lies at a depth of 0.0 Å for O and 0.0 Å for Mn", "space_group_note": "The group is that without the spins. The cell was relaxed in a magnetic order of lower symmetry.", "note": "The lattice lengths are the unstrained crystal's, and the bare levels the strained film's.", "hse06_gap_eV": 3.01, "r2scan_rvv10_gap_without_spin_orbit_coupling_eV": 1.68, "spin_orbit_coupling_included": false, "bare_ionisation_energy_eV": 5.03, "bare_electron_affinity_eV": 2.02}, "fit": "4 cells of MnO(100) on 1 of ZnGa₂Te₄(100), with [011] along [010], in 70.7 Å² and 200 atoms; the film is strained by −4.0% and −4.9% in the plane and +4.9% along its normal", "values": {"valence_offset_eV": -0.99, "conduction_offset_eV": 0.48, "work_of_separation_J_per_m2": 0.38, "shortest_distance_across_A": 2.81, "interface_dipole_eV": -1.67, "alignment": "straddling (type I), with the lower conduction edge in ZnGa₂Te₄ and the higher valence edge in ZnGa₂Te₄"}, "standard_errors": {}, "definitions": {"valence_offset_eV": "The film's valence edge less the substrate's.", "conduction_offset_eV": "The film's conduction edge less the substrate's.", "work_of_separation_J_per_m2": "The energy to part the interface into two relaxed slabs, with the film still strained.", "shortest_distance_across_A": "The shortest distance between an atom of the substrate and one of the film.", "interface_dipole_eV": "How far joining raises the film's levels against the substrate's, from where a common vacuum level puts them."}, "search": ["the learned potential PET-MAD, with D3's dispersion, relaxed 32 placings, and has a work of separation of 0.29 J/m² for this one", "ZnGa₂Te₄ ends, before relaxing and in one cell of its face, in Te₂, ZnGa₂ at 1.6 Å, Te₄ at 3.1 Å (the cut goes through a plane of Te₄, and leaves it partly filled, with Te₂)", "MnO ends, before relaxing and in one cell of its face, in Mn₂O₂, Mn₂O₂ at 2.2 Å", "the potential has no spin, and was given Mg in place of Mn", "in the search, magnetic MnO kept its bulk's structure throughout"], "other_endings": [], "bonding": "shortest distance across 2.81 Å (Mn–Te, the film's atom first); contacts within 1.17 times their covalent radii and 0.7 Å of both atoms' shortest: Mn–Te 2.8 per nm² at 2.81–2.82 Å", "magnetism": ["bulk MnO is antiferromagnetic, with 4.4 µB on Mn, which came lowest from 3 collinear starts in VASP's r²SCAN before it was relaxed, by 50 meV for each magnetic atom; longer and non-collinear orders weren't tried, and the real crystal's may differ", "in our DFT code's spheres, which differ from VASP's, its magnetic atoms nearest the interface have 4.0 µB on Mn, against 4.0 µB on Mn at the bare face; inside the slab they have 4.0 µB on Mn", "MnO's cells are counted as magnetic ones, and its slab's moments needn't cancel", "with spins started as in the bulk, the joined cell has 0.9 µB, and its parts 0.0"], "moments_of_the_structures_atoms_bohr_magnetons": [0.0, 0.0, -0.0, -0.0, -0.0, 0.0, 0.0, -0.0, -0.0, 0.0, 0.0, 0.0, 0.0, 0.0, 0.0, 0.0, 0.0, 0.0, 0.0, 0.0, 0.0, 0.0, 0.0, 0.0, 0.0, 0.0, 0.0, 0.0, 0.0, 0.0, 0.0, 0.0, 0.0, 0.0, 0.0, 0.0, 0.0, 0.0, 0.0, 0.0, 0.01, 0.0, 0.0, 0.01, 0.01, 0.0, -0.0, -0.0, 0.08, -0.0, 0.05, -0.01, 0.21, 0.02, 0.05, 0.0, 4.03, 0.04, -4.03, -0.04, 4.04, -0.01, -4.04, 0.01, 4.04, -0.0, -4.04, 0.0, 4.04, -0.0, -4.04, 0.0, 4.04, -0.0, -4.04, 0.0, 4.03, -0.0, -4.03, 0.0, 4.02, 0.0, -4.01, 0.01, 4.03, 0.0, -4.03, -0.0, 4.03, -0.04, -4.03, 0.04, 4.03, 0.04, -4.03, -0.04, 4.04, -0.01, -4.04, 0.01, 4.04, -0.0, -4.04, 0.0, 4.04, -0.0, -4.04, 0.0, 4.04, -0.0, -4.04, 0.0, 4.02, -0.01, -4.02, 0.01, 3.99, -0.01, -4.02, 0.0, 3.97, -0.0, -4.0, 0.02, 4.03, -0.04, -4.02, 0.04, 4.03, 0.04, -4.03, -0.04, 4.04, -0.01, -4.04, 0.01, 4.04, -0.0, -4.04, 0.0, 4.04, -0.0, -4.04, 0.0, 4.04, -0.0, -4.04, 0.0, 4.03, -0.0, -4.03, 0.0, 4.03, 0.0, -4.01, 0.01, 4.03, 0.01, -4.04, -0.01, 4.04, -0.04, -4.04, 0.04, 4.03, 0.04, -4.03, -0.04, 4.04, -0.01, -4.04, 0.01, 4.04, -0.0, -4.04, 0.0, 4.04, -0.0, -4.04, 0.0, 4.04, -0.0, -4.04, 0.0, 4.02, -0.01, -4.02, 0.01, 4.0, -0.01, -4.01, 0.0, 3.98, -0.03, -4.0, -0.0, 4.01, -0.04, -4.03, 0.04], "structure": {"cell_A": [[5.977, 0.0, 0.0], [0.0, 11.822, 0.0], [0.0, 0.0, 60.48]], "symbols": "Te Te Zn Ga Ga Te Te Te Te Zn Ga Ga Te Te Te Te Zn Ga Ga Te Te Te Te Zn Ga Ga Te Te Te Te Zn Ga Ga Te Te Te Te Zn Ga Ga Te Te Te Te Zn Ga Ga Te Te Te Te Zn Ga Ga Te Te Mn O Mn O Mn O Mn O Mn O Mn O Mn O Mn O Mn O Mn O Mn O Mn O Mn O Mn O Mn O Mn O Mn O Mn O Mn O Mn O Mn O Mn O Mn O Mn O Mn O Mn O Mn O Mn O Mn O Mn O Mn O Mn O Mn O Mn O Mn O Mn O Mn O Mn O Mn O Mn O Mn O Mn O Mn O Mn O Mn O Mn O Mn O Mn O Mn O Mn O Mn O Mn O Mn O Mn O Mn O Mn O Mn O Mn O Mn O Mn O Mn O Mn O Mn O Mn O Mn O Mn O Mn O Mn O Mn O Mn O Mn O Mn O", "substrate_atoms": 56, "positions_from_the_learned_potential_A": [[4.54, 7.31, 7.33], [1.43, 10.42, 7.41], [3.37, 6.39, 9.35], [2.61, 11.37, 9.42], [5.94, 8.8, 8.83], [1.42, 1.61, 10.42], [4.58, 4.33, 10.44], [4.48, 10.18, 10.68], [1.5, 7.57, 10.68], [0.01, 0.04, 12.06], [0.01, 5.9, 12.05], [3.0, 2.97, 12.06], [4.4, 7.49, 13.45], [1.6, 10.25, 13.47], [1.39, 4.33, 13.64], [4.57, 1.58, 13.65], [2.99, 5.91, 15.05], [2.99, 11.82, 15.05], [5.98, 8.87, 15.05], [1.41, 1.58, 16.44], [4.58, 4.33, 16.46], [4.38, 10.25, 16.63], [1.58, 7.49, 16.64], [5.98, 11.82, 18.04], [5.98, 5.91, 18.04], [2.99, 2.96, 18.04], [4.4, 7.49, 19.43], [1.6, 10.25, 19.44], [1.39, 4.33, 19.62], [4.57, 1.58, 19.63], [2.99, 5.91, 21.02], [2.99, 11.82, 21.02], [5.98, 8.87, 21.02], [1.41, 1.58, 22.42], [4.58, 4.33, 22.43], [4.38, 10.25, 22.6], [1.58, 7.49, 22.62], [5.98, 11.82, 24.01], [5.98, 5.91, 24.01], [2.99, 2.96, 24.01], [4.4, 7.49, 25.41], [1.6, 10.25, 25.42], [1.39, 4.33, 25.59], [4.57, 1.58, 25.61], [2.96, 5.96, 26.98], [2.99, 11.8, 26.99], [5.97, 8.88, 26.99], [1.47, 1.65, 28.35], [4.46, 4.28, 28.38], [4.38, 10.22, 28.61], [1.58, 7.54, 28.65], [5.64, 0.42, 29.67], [0.32, 5.51, 29.62], [3.01, 2.87, 30.17], [1.58, 4.53, 31.58], [4.39, 1.34, 31.66], [4.07, 10.32, 53.15], [5.57, 5.89, 53.15], [4.07, 7.37, 53.15], [5.57, 8.85, 53.15], [5.57, 5.95, 50.85], [4.07, 7.43, 50.85], [5.57, 8.91, 50.85], [4.07, 10.38, 50.85], [4.07, 7.49, 48.54], [5.57, 8.97, 48.54], [4.07, 10.44, 48.54], [5.57, 6.01, 48.54], [5.57, 9.03, 46.24], [4.07, 10.5, 46.24], [5.57, 6.07, 46.24], [4.07, 7.55, 46.24], [4.07, 10.56, 43.93], [5.57, 6.13, 43.93], [4.07, 7.61, 43.93], [5.57, 9.09, 43.93], [5.57, 6.19, 41.63], [4.07, 7.67, 41.63], [5.57, 9.15, 41.63], [4.07, 10.62, 41.63], [4.07, 7.73, 39.32], [5.57, 9.21, 39.32], [4.07, 10.68, 39.32], [5.57, 6.25, 39.32], [5.57, 9.27, 37.01], [4.07, 10.75, 37.01], [5.57, 6.31, 37.01], [4.07, 7.79, 37.01], [4.07, 4.89, 34.71], [5.57, 6.37, 34.71], [4.07, 7.85, 34.71], [5.57, 9.33, 34.71], [4.07, 4.41, 53.15], [5.57, 11.8, 53.15], [4.07, 1.46, 53.15], [5.57, 2.93, 53.15], [5.57, 0.04, 50.85], [4.07, 1.52, 50.85], [5.57, 2.99, 50.85], [4.07, 4.47, 50.85], [4.07, 1.58, 48.54], [5.57, 3.05, 48.54], [4.07, 4.53, 48.54], [5.57, 0.1, 48.54], [5.57, 3.12, 46.24], [4.07, 4.59, 46.24], [5.57, 0.16, 46.24], [4.07, 1.64, 46.24], [4.07, 4.65, 43.93], [5.57, 0.22, 43.93], [4.07, 1.7, 43.93], [5.57, 3.18, 43.93], [5.57, 0.28, 41.63], [4.07, 1.76, 41.63], [5.57, 3.24, 41.63], [4.07, 4.71, 41.63], [4.07, 1.82, 39.32], [5.57, 3.3, 39.32], [4.07, 4.77, 39.32], [5.57, 0.34, 39.32], [5.57, 3.36, 37.01], [4.07, 4.83, 37.01], [5.57, 0.4, 37.01], [4.07, 1.88, 37.01], [4.07, 10.81, 34.71], [5.57, 0.46, 34.71], [4.07, 1.94, 34.71], [5.57, 3.42, 34.71], [1.08, 10.32, 53.15], [2.58, 5.89, 53.15], [1.08, 7.37, 53.15], [2.58, 8.85, 53.15], [2.58, 5.95, 50.85], [1.08, 7.43, 50.85], [2.58, 8.91, 50.85], [1.08, 10.38, 50.85], [1.08, 7.49, 48.54], [2.58, 8.97, 48.54], [1.08, 10.44, 48.54], [2.58, 6.01, 48.54], [2.58, 9.03, 46.24], [1.08, 10.5, 46.24], [2.58, 6.07, 46.24], [1.08, 7.55, 46.24], [1.08, 10.56, 43.93], [2.58, 6.13, 43.93], [1.08, 7.61, 43.93], [2.58, 9.09, 43.93], [2.58, 6.19, 41.63], [1.08, 7.67, 41.63], [2.58, 9.15, 41.63], [1.08, 10.62, 41.63], [1.08, 7.73, 39.32], [2.58, 9.21, 39.32], [1.08, 10.68, 39.32], [2.58, 6.25, 39.32], [2.58, 9.27, 37.01], [1.08, 10.75, 37.01], [2.58, 6.31, 37.01], [1.08, 7.79, 37.01], [1.08, 4.89, 34.71], [2.58, 6.37, 34.71], [1.08, 7.85, 34.71], [2.58, 9.33, 34.71], [1.08, 4.41, 53.15], [2.58, 11.8, 53.15], [1.08, 1.46, 53.15], [2.58, 2.93, 53.15], [2.58, 0.04, 50.85], [1.08, 1.52, 50.85], [2.58, 2.99, 50.85], [1.08, 4.47, 50.85], [1.08, 1.58, 48.54], [2.58, 3.05, 48.54], [1.08, 4.53, 48.54], [2.58, 0.1, 48.54], [2.58, 3.12, 46.24], [1.08, 4.59, 46.24], [2.58, 0.16, 46.24], [1.08, 1.64, 46.24], [1.08, 4.65, 43.93], [2.58, 0.22, 43.93], [1.08, 1.7, 43.93], [2.58, 3.18, 43.93], [2.58, 0.28, 41.63], [1.08, 1.76, 41.63], [2.58, 3.24, 41.63], [1.08, 4.71, 41.63], [1.08, 1.82, 39.32], [2.58, 3.3, 39.32], [1.08, 4.77, 39.32], [2.58, 0.34, 39.32], [2.58, 3.36, 37.01], [1.08, 4.83, 37.01], [2.58, 0.4, 37.01], [1.08, 1.88, 37.01], [1.08, 10.81, 34.71], [2.58, 0.46, 34.71], [1.08, 1.94, 34.71], [2.58, 3.42, 34.71]], "relaxed_positions_A": [[4.54, 7.31, 7.33], [1.43, 10.42, 7.41], [3.37, 6.39, 9.35], [2.61, 11.37, 9.42], [5.94, 8.8, 8.83], [1.42, 1.61, 10.42], [4.58, 4.33, 10.44], [4.48, 10.18, 10.68], [1.5, 7.57, 10.68], [0.01, 0.04, 12.06], [0.01, 5.9, 12.05], [3.0, 2.97, 12.06], [4.4, 7.49, 13.45], [1.6, 10.25, 13.47], [1.39, 4.33, 13.64], [4.57, 1.58, 13.65], [2.99, 5.91, 15.05], [2.99, 11.82, 15.05], [5.98, 8.87, 15.05], [1.41, 1.58, 16.44], [4.58, 4.33, 16.46], [4.38, 10.25, 16.63], [1.58, 7.49, 16.64], [5.98, 11.82, 18.04], [5.98, 5.91, 18.04], [2.99, 2.96, 18.04], [4.4, 7.49, 19.43], [1.6, 10.25, 19.44], [1.39, 4.33, 19.62], [4.57, 1.58, 19.63], [2.99, 5.91, 21.02], [2.99, 11.82, 21.02], [5.98, 8.87, 21.02], [1.41, 1.58, 22.42], [4.58, 4.33, 22.43], [4.38, 10.25, 22.6], [1.58, 7.49, 22.62], [5.98, 11.82, 24.01], [5.98, 5.91, 24.01], [2.99, 2.96, 24.01], [4.4, 7.49, 25.41], [1.6, 10.25, 25.42], [1.39, 4.33, 25.59], [4.57, 1.58, 25.61], [2.97, 5.92, 27.03], [2.98, 11.81, 27.0], [6.01, 8.84, 27.0], [1.47, 1.71, 28.3], [4.58, 4.32, 28.4], [4.4, 10.23, 28.6], [1.57, 7.52, 28.63], [5.69, 0.42, 29.6], [-0.16, 6.0, 30.04], [3.01, 3.01, 30.06], [1.62, 4.66, 31.51], [4.24, 1.25, 31.54], [4.11, 10.32, 53.08], [5.6, 5.88, 53.08], [4.11, 7.36, 53.08], [5.6, 8.84, 53.08], [5.6, 5.94, 50.77], [4.11, 7.42, 50.77], [5.6, 8.9, 50.77], [4.11, 10.38, 50.77], [4.11, 7.48, 48.47], [5.6, 8.96, 48.47], [4.11, 10.44, 48.47], [5.6, 6.0, 48.47], [5.6, 9.02, 46.16], [4.11, 10.5, 46.16], [5.6, 6.06, 46.16], [4.11, 7.54, 46.16], [4.11, 10.56, 43.86], [5.6, 6.12, 43.86], [4.11, 7.6, 43.86], [5.6, 9.08, 43.86], [5.6, 6.18, 41.55], [4.11, 7.66, 41.55], [5.6, 9.14, 41.55], [4.11, 10.62, 41.55], [4.11, 7.71, 39.2], [5.6, 9.19, 39.24], [4.11, 10.68, 39.19], [5.6, 6.24, 39.25], [5.6, 9.26, 36.87], [4.11, 10.73, 36.93], [5.62, 6.27, 36.84], [4.12, 7.76, 36.91], [4.11, 4.87, 34.53], [5.62, 6.32, 34.62], [4.11, 7.82, 34.59], [5.6, 9.3, 34.61], [4.11, 4.4, 53.08], [5.6, 11.79, 53.08], [4.11, 1.45, 53.08], [5.6, 2.93, 53.08], [5.6, 0.03, 50.77], [4.11, 1.51, 50.77], [5.6, 2.99, 50.77], [4.11, 4.46, 50.77], [4.11, 1.57, 48.47], [5.6, 3.05, 48.47], [4.11, 4.52, 48.47], [5.6, 0.09, 48.47], [5.6, 3.11, 46.16], [4.11, 4.58, 46.16], [5.6, 0.15, 46.16], [4.11, 1.63, 46.16], [4.11, 4.65, 43.86], [5.6, 0.21, 43.86], [4.11, 1.69, 43.86], [5.6, 3.17, 43.86], [5.6, 0.27, 41.55], [4.11, 1.75, 41.55], [5.6, 3.23, 41.55], [4.11, 4.71, 41.55], [4.11, 1.81, 39.2], [5.6, 3.27, 39.3], [4.11, 4.75, 39.19], [5.61, 0.32, 39.28], [5.61, 3.34, 36.81], [4.11, 4.8, 36.94], [5.59, 0.42, 36.83], [4.11, 1.87, 37.04], [4.11, 10.8, 34.52], [5.62, 0.43, 34.67], [4.13, 1.93, 34.27], [5.61, 3.38, 34.66], [1.12, 10.32, 53.08], [2.61, 5.88, 53.08], [1.12, 7.36, 53.08], [2.61, 8.84, 53.08], [2.61, 5.94, 50.77], [1.12, 7.42, 50.77], [2.61, 8.9, 50.77], [1.12, 10.38, 50.77], [1.12, 7.48, 48.47], [2.61, 8.96, 48.47], [1.12, 10.44, 48.47], [2.61, 6.0, 48.47], [2.61, 9.02, 46.16], [1.12, 10.5, 46.16], [2.61, 6.06, 46.16], [1.12, 7.54, 46.16], [1.12, 10.56, 43.86], [2.61, 6.12, 43.86], [1.12, 7.6, 43.86], [2.61, 9.08, 43.86], [2.61, 6.18, 41.55], [1.12, 7.66, 41.55], [2.61, 9.14, 41.55], [1.12, 10.62, 41.55], [1.12, 7.71, 39.2], [2.61, 9.19, 39.23], [1.12, 10.68, 39.18], [2.62, 6.24, 39.25], [2.62, 9.25, 36.86], [1.12, 10.74, 36.92], [2.61, 6.27, 36.86], [1.12, 7.77, 36.91], [1.13, 4.85, 34.28], [2.61, 6.33, 34.68], [1.12, 7.82, 34.58], [2.62, 9.3, 34.62], [1.12, 4.4, 53.08], [2.61, 11.79, 53.08], [1.12, 1.45, 53.08], [2.61, 2.93, 53.08], [2.61, 0.03, 50.77], [1.12, 1.51, 50.77], [2.61, 2.99, 50.77], [1.12, 4.46, 50.77], [1.12, 1.57, 48.47], [2.61, 3.05, 48.47], [1.12, 4.52, 48.47], [2.61, 0.09, 48.47], [2.61, 3.11, 46.16], [1.12, 4.58, 46.16], [2.61, 0.15, 46.16], [1.12, 1.63, 46.16], [1.12, 4.65, 43.86], [2.61, 0.21, 43.86], [1.12, 1.69, 43.86], [2.61, 3.17, 43.86], [2.61, 0.27, 41.55], [1.12, 1.75, 41.55], [2.61, 3.23, 41.55], [1.12, 4.71, 41.55], [1.12, 1.81, 39.19], [2.61, 3.28, 39.3], [1.12, 4.76, 39.2], [2.61, 0.32, 39.28], [2.62, 3.34, 36.81], [1.12, 4.79, 37.02], [2.63, 0.42, 36.82], [1.12, 1.87, 36.95], [1.12, 10.79, 34.6], [2.61, 0.44, 34.66], [1.13, 1.93, 34.5], [2.65, 3.36, 34.66]], "largest_force_eV_per_A": 0.049}, "notes_on_the_results": {"warnings": ["ZnGa₂Te₄'s bare levels, and so the dipole, are those of its partly filled plane, and may be far from a real surface's. So may the line-up, where the crystals hardly bond.", "The joined cell has next to no gap in r²SCAN, so the offsets depend on how the states there are filled."]}, "run_times": ["structure search with the learned potential PET-MAD and D3 (200 atoms): 255 s on 16 vCPUs (AMD EPYC).", "r²SCAN+rVV10 potentials and edges of a bulk crystal in our DFT code, 2 runs (4 to 7 atoms): 5 to 7 s each on 16 vCPUs (AMD EPYC).", "HSE06 band edges of a bulk crystal in our DFT code, 2 runs (4 to 7 atoms): 9 to 13 s each on 16 vCPUs (AMD EPYC).", "r²SCAN+rVV10 relaxation of a slab in our DFT code, 3 runs (200 atoms): 3,133 to 4,636 s each on 60 vCPUs (Intel Xeon).", "r²SCAN+rVV10 single point of a slab in our DFT code (200 atoms): 947 s on 60 vCPUs (Intel Xeon).", "r²SCAN+rVV10 relaxation of a slab in our DFT code, 2 runs (56 to 144 atoms): 113 to 254 s each on 16 vCPUs (Intel Xeon).", "r²SCAN+rVV10 single point of a slab in our DFT code, 2 runs (56 to 144 atoms): 74 to 121 s each on 16 vCPUs (Intel Xeon)."]}